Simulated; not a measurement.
{"series": "Wet etching by HF₂⁻, with no further water molecules: SiF₃ bound to N", "what_changes": "the group that leaves", "about": "These values are gathered from the members' own records, and the series may have further members that aren't given here. A pair of members is compared in the methods that have both. The methods disagree on it if two put it in opposite orders, each by more than any stated margin, and it's otherwise too close to tell if one is within that margin. Signs are counted likewise. A percentage is null where the mean size is within the margin. Agreement between methods doesn't show that they're right.", "quantities": [{"quantity": "the free-energy barrier at 25 °C, in kJ/mol, as the largest rise from the separate reactants, their complex or an intermediate", "methods_and_checks": ["Each cluster is a free molecule, whose name gives the bond that breaks after a dash, or as atoms 1 and 2 of its SMILES, and one step's rate isn't a film's etch rate. The functionals' values are def2-TZVPD single points by PySCF 2.15.1, in SMD water unless another continuum is named, on B3LYP-D4's structures, which a learned potential proposed, and with B3LYP-D4's vibrations. Any CCSD(T) is Psi4 1.11's DLPNO, with MP2's correction to the basis limit and ωB97M-V's solvation. The separate reactants are the cluster alone, and the etchant with its waters, each at 1 mol/L but for water, which is pure. Every method's barrier is along the path whose top is the lowest found by ωB97M-V, though it may start from a minimum beside that path, and every method's highest free energy is on that same path, which needn't be the lowest by the other methods. These calculations missed their check against measurements. ωB97M-V's barriers are 13 kJ/mol (17%) off on average for molecules in water, and order 49 of 53 clearly different pairs rightly, but its differences are about as far off as the measured ones are large. Against films' etch rates it's 27 kJ/mol (30%) off for Si, Ge and their compounds, and 44 (54%) too low for metals' oxides. It orders only 24 of 35 clear pairs of films rightly, and wrongly makes nitride faster than silica in dilute HF, and Ge slower than Si in H₂O₂.", "The continuum alone hydrates a small ion too weakly, so with few waters the separate reactants lie too high, by tens of kJ/mol where there are none, and the levels above them are too low. The barrier can still be much higher, with so little water to carry a proton or hydrate the group that leaves."], "members": [{"member": "SiF₃–NHSiH₃", "note": "Associative.", "ωB97M-V": 39.3, "PBE0-D3(BJ)": 38.4, "r²SCAN-D4": 32.7, "LC-ωPBE-D3(BJ)": 37.7, "CCSD(T)": 45.7, "ωB97M-V in C-PCM": 42.4}, {"member": "SiF₃–N(SiH₃)₂", "note": "Associative.", "ωB97M-V": 52.3, "PBE0-D3(BJ)": 51.5, "r²SCAN-D4": 43.6, "LC-ωPBE-D3(BJ)": 49.0, "CCSD(T)": 60.1, "ωB97M-V in C-PCM": 54.6}], "agreement": {"margin": 4.0, "all methods": {"on_each_member's_sign": {"agree": 2, "disagree": 0}, "on_each_pair's_order": {"agree": 1, "disagree": 0}}, "PBE0-D3(BJ) against ωB97M-V": {"on_each_member's_sign": {"agree": 2, "disagree": 0}, "on_each_pair's_order": {"agree": 1, "disagree": 0}, "mean_difference": -0.85, "mean_absolute_difference_as_percent_of_the_mean_size": 1.9, "mean_absolute_difference_in_changes_between_members_as_percent_of_their_mean_size": 0.8}, "r²SCAN-D4 against ωB97M-V": {"on_each_member's_sign": {"agree": 2, "disagree": 0}, "on_each_pair's_order": {"agree": 1, "disagree": 0}, "mean_difference": -7.65, "mean_absolute_difference_as_percent_of_the_mean_size": 16.7, "mean_absolute_difference_in_changes_between_members_as_percent_of_their_mean_size": 16.2}, "LC-ωPBE-D3(BJ) against ωB97M-V": {"on_each_member's_sign": {"agree": 2, "disagree": 0}, "on_each_pair's_order": {"agree": 1, "disagree": 0}, "mean_difference": -2.45, "mean_absolute_difference_as_percent_of_the_mean_size": 5.3, "mean_absolute_difference_in_changes_between_members_as_percent_of_their_mean_size": 13.1}, "CCSD(T) against ωB97M-V": {"on_each_member's_sign": {"agree": 2, "disagree": 0}, "on_each_pair's_order": {"agree": 1, "disagree": 0}, "mean_difference": 7.1, "mean_absolute_difference_as_percent_of_the_mean_size": 15.5, "mean_absolute_difference_in_changes_between_members_as_percent_of_their_mean_size": 10.8}, "ωB97M-V in C-PCM against ωB97M-V": {"on_each_member's_sign": {"agree": 2, "disagree": 0}, "on_each_pair's_order": {"agree": 1, "disagree": 0}, "mean_difference": 2.7, "mean_absolute_difference_as_percent_of_the_mean_size": 5.9, "mean_absolute_difference_in_changes_between_members_as_percent_of_their_mean_size": 6.2}}}, {"quantity": "the path's highest free energy above the separate reactants at 25 °C, in kJ/mol", "methods_and_checks": ["Each cluster is a free molecule, whose name gives the bond that breaks after a dash, or as atoms 1 and 2 of its SMILES, and one step's rate isn't a film's etch rate. The functionals' values are def2-TZVPD single points by PySCF 2.15.1, in SMD water unless another continuum is named, on B3LYP-D4's structures, which a learned potential proposed, and with B3LYP-D4's vibrations. Any CCSD(T) is Psi4 1.11's DLPNO, with MP2's correction to the basis limit and ωB97M-V's solvation. The separate reactants are the cluster alone, and the etchant with its waters, each at 1 mol/L but for water, which is pure. Every method's barrier is along the path whose top is the lowest found by ωB97M-V, though it may start from a minimum beside that path, and every method's highest free energy is on that same path, which needn't be the lowest by the other methods. These calculations missed their check against measurements. ωB97M-V's barriers are 13 kJ/mol (17%) off on average for molecules in water, and order 49 of 53 clearly different pairs rightly, but its differences are about as far off as the measured ones are large. Against films' etch rates it's 27 kJ/mol (30%) off for Si, Ge and their compounds, and 44 (54%) too low for metals' oxides. It orders only 24 of 35 clear pairs of films rightly, and wrongly makes nitride faster than silica in dilute HF, and Ge slower than Si in H₂O₂.", "The continuum alone hydrates a small ion too weakly, so with few waters the separate reactants lie too high, by tens of kJ/mol where there are none, and the levels above them are too low. The barrier can still be much higher, with so little water to carry a proton or hydrate the group that leaves."], "members": [{"member": "SiF₃–NHSiH₃", "ωB97M-V": 14.9, "PBE0-D3(BJ)": 17.0, "r²SCAN-D4": 11.7, "LC-ωPBE-D3(BJ)": 20.0, "CCSD(T)": 16.0, "ωB97M-V in C-PCM": 15.6}, {"member": "SiF₃–N(SiH₃)₂", "ωB97M-V": 26.4, "PBE0-D3(BJ)": 29.0, "r²SCAN-D4": 23.9, "LC-ωPBE-D3(BJ)": 29.8, "CCSD(T)": 28.0, "ωB97M-V in C-PCM": 28.7}], "agreement": {"margin": 4.0, "all methods": {"on_each_member's_sign": {"agree": 2, "disagree": 0}, "on_each_pair's_order": {"agree": 1, "disagree": 0}}, "PBE0-D3(BJ) against ωB97M-V": {"on_each_member's_sign": {"agree": 2, "disagree": 0}, "on_each_pair's_order": {"agree": 1, "disagree": 0}, "mean_difference": 2.35, "mean_absolute_difference_as_percent_of_the_mean_size": 11.4, "mean_absolute_difference_in_changes_between_members_as_percent_of_their_mean_size": 4.3}, "r²SCAN-D4 against ωB97M-V": {"on_each_member's_sign": {"agree": 2, "disagree": 0}, "on_each_pair's_order": {"agree": 1, "disagree": 0}, "mean_difference": -2.85, "mean_absolute_difference_as_percent_of_the_mean_size": 13.8, "mean_absolute_difference_in_changes_between_members_as_percent_of_their_mean_size": 6.1}, "LC-ωPBE-D3(BJ) against ωB97M-V": {"on_each_member's_sign": {"agree": 2, "disagree": 0}, "on_each_pair's_order": {"agree": 1, "disagree": 0}, "mean_difference": 4.25, "mean_absolute_difference_as_percent_of_the_mean_size": 20.6, "mean_absolute_difference_in_changes_between_members_as_percent_of_their_mean_size": 14.8}, "CCSD(T) against ωB97M-V": {"on_each_member's_sign": {"agree": 2, "disagree": 0}, "on_each_pair's_order": {"agree": 1, "disagree": 0}, "mean_difference": 1.35, "mean_absolute_difference_as_percent_of_the_mean_size": 6.5, "mean_absolute_difference_in_changes_between_members_as_percent_of_their_mean_size": 4.3}, "ωB97M-V in C-PCM against ωB97M-V": {"on_each_member's_sign": {"agree": 2, "disagree": 0}, "on_each_pair's_order": {"agree": 1, "disagree": 0}, "mean_difference": 1.5, "mean_absolute_difference_as_percent_of_the_mean_size": 7.3, "mean_absolute_difference_in_changes_between_members_as_percent_of_their_mean_size": 13.9}}}]}